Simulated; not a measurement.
{"material": "Fm-3m Rh₂P(111) on I4/mmm Bi₂O₂Se(101)", "family": "metals on semiconductors and insulators", "design": {"substrate": "Bi2O2Se", "film": "Rh2P", "fit": 1}, "method": "One abrupt interface between two stoichiometric slabs in vacuum, at 0 K, with the film strained to the substrate. Indices are on the axes of each space group's standard setting. Each crystal was relaxed beforehand in r²SCAN+rVV10 in VASP. The learned potential PET-MAD ranked its faces and endings, and with D3 chose the arrangement, and but for magnetic metals and some other magnets set the film's thinning and inner displacements and each slab's far face, which DFT holds as they are. r²SCAN+rVV10 in our DFT code (PAW, 480 eV, dipole correction) relaxed up to 6 Å on each side of the interface, and the same atoms of each slab alone, for up to three pairs of endings. The values are those of the pair with the highest work of separation less the cost of its two cuts, which is the potential's less what the bare slabs gain in DFT. Band edges are those of the unstrained bulk crystals in HSE06, plus any spin–orbit shift, lined up by the atoms' potentials in each slab's middle, and followed to the interface along any field there. The spin–orbit shifts of Bi₂O₂Se are HSE06's own, on that build. They're how far the whole zone's edges move, against the mean potential, when the coupling is turned on.", "check_against_measurements": {"summary": "The barriers were compared with published measurements on 249 pairs, whatever face was measured and with a pair's two barriers related by its measured gap, and were 0.45 eV off for electrons and 0.53 for holes (root mean square), with the largest misses on wide gaps. Their differences between two substrates under one metal beat predicting none, though for electrons only narrowly without the gaps of over 5 eV, but those between two metals on one substrate didn't: they were 0.44 eV off against 0.38, though 70% of those measured at 0.2 eV or more had the right sign. The works were compared with those of 62 pairs, mostly from liquid drops on ceramics or glass and then raised by 28% (the median by which the solid metals' calculated surface energies exceed their liquids' measured surface tensions), and were 0.76 J/m² too high on average, most of all on nitrides, SiC and diamond, and their differences were worse than predicting none (1.04 against 0.54 J/m²). The dipole is unchecked. Where two metals' barriers were calculated to differ by 0.65 eV or more, the measured difference was typically a third of that, so a ranking of metals is the calculation's, and may not hold in real contacts. The 25 electron barriers that were calculated at 0.6 eV or less, with 1.5 eV or more for holes, were 0.5 eV too low on average. About a fifth of the library was added after this comparison: most of its magnets, ordered alloys and semimetals, every crystal of over 24 atoms, and those with Pr, Nd or a noble gas. Eleven electron barriers with those metals, seven of them Cr's, were then 0.77 eV off, or 0.43 without Cr on BN, which was 2.2 eV too low. Three more were stopped unfinished.", "properties": {"electron barrier": {"bar": "missed, with an error in a change of substrate of 0.63 eV, against a bar of 0.40 and 1.31 for predicting no change", "least_change_taken_as_resolved": "0.65 eV"}, "hole barrier": {"bar": "missed, with an error in a change of substrate of 0.80 eV, against a bar of 0.40 and 1.71 for predicting no change", "least_change_taken_as_resolved": "0.8 eV"}}, "failed": {"a barrier's change between two metals on one substrate": "an error of 0.44 eV, against a bar of 0.40 and 0.38 for predicting no change", "work of separation": "an error in a change of 1.04 J/m², against a bar of 0.45 and 0.54 for predicting no change"}}, "known_limit": "Against measurements of liquid metals on crystals with a gap, this method's works of separation did worse than predicting no change. They are those of ideal, clean faces, and can be many times the measured ones, above all on diamond, SiC and nitrides. Our DFT code often warns that a k-mesh, which is shifted off Γ, lacks the crystal's symmetry. For 107 bulk crystals with that warning, the HSE06 gaps were within 0.1 eV of VASP's. Its effect on the slabs is untested.", "warnings": ["Nothing tests how far the two crystals would react in time, or whether this interface could be grown. Other faces, endings or oxygen contents can give very different values."], "caution": "Some of these results are doubtful; see the notes after them.", "substrate": {"formula": "Bi2O2Se", "space_group": "I4/mmm", "lattice_lengths_A": [3.884, 3.884, 12.224], "face": "(101)", "cells_in_the_ending": 1, "outer_planes_before_relaxing": "Bi, O at 0.4 Å, Se at 1.3 Å, O at 2.2 Å", "on_the_relaxed_bare_face": "each element's outermost atom lies at a depth of 0.0 Å for Bi, 0.2 Å for O and 1.1 Å for Se", "hse06_gap_eV": 0.86, "r2scan_rvv10_gap_without_spin_orbit_coupling_eV": 0.85, "spin_orbit_coupling_included": true, "bare_ionisation_energy_eV": 4.83, "bare_electron_affinity_eV": 3.98}, "film": {"formula": "Rh2P", "space_group": "Fm-3m", "lattice_lengths_A": [5.498, 5.498, 5.498], "face": "(111)", "cells_in_the_ending": 1, "outer_planes_before_relaxing": "Rh, P at 0.8 Å, Rh at 1.6 Å", "on_the_relaxed_bare_face": "each element's outermost atom lies at a depth of 0.0 Å for Rh and 0.8 Å for P", "note": "The lattice lengths are the unstrained crystal's, and the bare levels the strained film's.", "bare_work_function_eV": 4.65}, "fit": "4 cells of Rh₂P(111) on 2 of Bi₂O₂Se(101), with [10-1] along [010], in 49.8 Å² and 108 atoms; the film is strained by −0.1% and −4.8% in the plane and +3.6% along its normal", "values": {"electron_barrier_eV": null, "hole_barrier_eV": null, "work_of_separation_J_per_m2": 1.01, "shortest_distance_across_A": 2.4, "interface_dipole_eV": null}, "standard_errors": {"electron_barrier_eV": null, "hole_barrier_eV": null, "interface_dipole_eV": null}, "definitions": {"electron_barrier_eV": "The substrate's conduction edge less the Fermi level.", "hole_barrier_eV": "The Fermi level less the substrate's valence edge.", "work_of_separation_J_per_m2": "The energy to part the interface into two relaxed slabs, with the film still strained.", "shortest_distance_across_A": "The shortest distance between an atom of the substrate and one of the film.", "interface_dipole_eV": "How far joining raises the film's levels against the substrate's, from where a common vacuum level puts them.", "standard_errors": "Rough allowances for tied endings, a field in a slab, charge in r²SCAN's bands or a semimetal's gap on the k-mesh. They aren't statistical, and leave out the method's own error."}, "search": ["the learned potential PET-MAD, with D3's dispersion, relaxed 32 placings, and has a work of separation of 1.14 J/m² for this one", "Bi₂O₂Se ends, before relaxing and in one cell of its face, in Bi, O at 0.4 Å, Se at 1.3 Å, O at 2.2 Å", "Rh₂P ends, before relaxing and in one cell of its face, in Rh, P at 0.8 Å, Rh at 1.6 Å"], "other_endings": [], "bonding": "shortest distance across 2.40 Å (Rh–O, the film's atom first); contacts within 1.17 times their covalent radii and 0.7 Å of both atoms' shortest: Rh–O 4.0 per nm² at 2.40 Å, Rh–Se 4.0 per nm² at 2.63–2.64 Å, Rh–Bi 8.0 per nm² at 2.73–3.04 Å", "structure": {"cell_A": [[3.884, 0.0, 0.0], [0.0, 12.826, 0.0], [0.0, 0.0, 48.0]], "symbols": "Bi O Se O Bi Bi O Se O Bi Bi O Se O Bi Bi O Se O Bi Bi O Se O Bi Bi O Se O Bi Bi O Se O Bi Bi O Se O Bi Bi O Se O Bi Bi O Se O Bi Bi O Se O Bi Bi O Se O Bi Rh P Rh Rh P Rh Rh P Rh Rh P Rh Rh P Rh Rh P Rh Rh P Rh Rh P Rh Rh P Rh Rh P Rh Rh P Rh Rh P Rh Rh P Rh Rh P Rh Rh P Rh Rh P Rh", "substrate_atoms": 60, "positions_from_the_learned_potential_A": [[3.87, 1.36, 6.95], [1.94, 2.59, 7.13], [0.01, 5.84, 8.05], [3.88, 2.23, 8.93], [1.94, 3.43, 9.14], [3.88, 0.46, 10.53], [1.94, 1.75, 10.81], [3.88, 4.71, 11.73], [3.88, 1.2, 12.66], [1.94, 2.41, 13.04], [1.94, 5.83, 14.13], [1.94, 0.62, 14.51], [3.88, 3.53, 15.44], [3.88, 0.03, 16.36], [1.94, 1.23, 16.74], [1.94, 4.65, 17.83], [3.88, 5.85, 18.21], [3.88, 2.35, 19.14], [1.94, 5.27, 20.06], [1.94, 0.05, 20.45], [1.94, 3.48, 21.53], [3.88, 4.68, 21.92], [0.01, 1.18, 22.84], [1.95, 4.2, 23.72], [0.02, 5.37, 24.0], [1.96, 2.42, 25.52], [0.03, 3.64, 25.52], [0.06, 0.58, 27.06], [1.95, 3.45, 27.49], [0.14, 4.75, 27.52], [1.93, 7.77, 6.95], [3.88, 9.01, 7.13], [1.95, 12.25, 8.05], [1.94, 8.64, 8.93], [3.88, 9.84, 9.14], [1.94, 6.87, 10.53], [0.0, 8.17, 10.81], [1.94, 11.12, 11.73], [1.94, 7.62, 12.66], [3.88, 8.82, 13.04], [3.88, 12.24, 14.13], [3.88, 7.03, 14.51], [1.94, 9.94, 15.44], [1.94, 6.44, 16.36], [3.88, 7.64, 16.74], [3.88, 11.06, 17.83], [1.94, 12.27, 18.21], [1.94, 8.77, 19.14], [3.88, 11.68, 20.06], [3.88, 6.47, 20.45], [3.88, 9.89, 21.53], [1.94, 11.09, 21.92], [1.93, 7.61, 22.84], [3.87, 10.61, 23.72], [1.93, 11.78, 24.0], [3.87, 8.84, 25.51], [1.91, 10.05, 25.52], [1.88, 6.99, 27.06], [3.87, 9.86, 27.48], [1.8, 11.15, 27.52], [0.98, 10.78, 41.05], [0.98, 8.65, 40.26], [2.92, 9.72, 39.42], [0.98, 8.71, 37.82], [2.92, 9.77, 36.99], [0.98, 10.85, 36.17], [2.95, 9.83, 34.56], [1.01, 10.91, 33.74], [1.03, 8.78, 32.91], [1.03, 10.97, 31.28], [1.09, 8.81, 30.5], [2.98, 9.87, 29.64], [2.92, 1.16, 41.05], [2.92, 11.85, 40.26], [0.98, 0.1, 39.42], [2.92, 11.91, 37.82], [0.98, 0.15, 36.99], [2.92, 1.23, 36.17], [0.98, 0.22, 34.56], [2.89, 1.28, 33.74], [2.95, 11.97, 32.91], [2.81, 1.33, 31.31], [2.93, 12.02, 30.48], [0.86, 0.31, 29.57], [0.98, 4.37, 41.05], [0.98, 2.23, 40.26], [2.92, 3.31, 39.42], [0.98, 2.29, 37.82], [2.92, 3.36, 36.99], [0.98, 4.43, 36.17], [2.89, 3.42, 34.56], [0.95, 4.5, 33.74], [0.92, 2.36, 32.91], [0.92, 4.56, 31.28], [0.86, 2.39, 30.5], [2.86, 3.46, 29.64], [2.92, 7.57, 41.05], [2.92, 5.44, 40.26], [0.98, 6.51, 39.42], [2.92, 5.5, 37.82], [0.98, 6.57, 36.99], [2.92, 7.64, 36.17], [0.97, 6.63, 34.56], [2.94, 7.7, 33.74], [2.89, 5.56, 32.91], [3.02, 7.74, 31.31], [2.9, 5.61, 30.49], [1.09, 6.72, 29.57]], "relaxed_positions_A": [[3.87, 1.36, 6.95], [1.94, 2.59, 7.13], [0.01, 5.84, 8.05], [3.88, 2.23, 8.93], [1.94, 3.43, 9.14], [3.88, 0.46, 10.53], [1.94, 1.75, 10.81], [3.88, 4.71, 11.73], [3.88, 1.2, 12.66], [1.94, 2.41, 13.04], [1.94, 5.83, 14.13], [1.94, 0.62, 14.51], [3.88, 3.53, 15.44], [3.88, 0.03, 16.36], [1.94, 1.23, 16.74], [1.94, 4.65, 17.83], [3.88, 5.85, 18.21], [3.88, 2.35, 19.14], [1.94, 5.27, 20.06], [1.94, 0.05, 20.45], [1.94, 3.48, 21.53], [3.88, 4.68, 21.92], [0.01, 1.17, 22.81], [1.96, 4.2, 23.72], [0.02, 5.36, 23.99], [1.96, 2.42, 25.51], [0.04, 3.61, 25.5], [0.08, 0.6, 27.12], [1.96, 3.47, 27.45], [0.11, 4.74, 27.51], [1.93, 7.77, 6.95], [3.88, 9.01, 7.13], [1.95, 12.25, 8.05], [1.94, 8.64, 8.93], [3.88, 9.84, 9.14], [1.94, 6.87, 10.53], [0.0, 8.17, 10.81], [1.94, 11.12, 11.73], [1.94, 7.62, 12.66], [3.88, 8.82, 13.04], [3.88, 12.24, 14.13], [3.88, 7.03, 14.51], [1.94, 9.94, 15.44], [1.94, 6.44, 16.36], [3.88, 7.64, 16.74], [3.88, 11.06, 17.83], [1.94, 12.27, 18.21], [1.94, 8.77, 19.14], [3.88, 11.68, 20.06], [3.88, 6.47, 20.45], [3.88, 9.89, 21.53], [1.94, 11.09, 21.92], [1.93, 7.58, 22.81], [3.87, 10.62, 23.72], [1.92, 11.78, 23.99], [3.87, 8.83, 25.51], [1.9, 10.02, 25.5], [1.86, 7.01, 27.12], [3.87, 9.88, 27.45], [1.84, 11.15, 27.51], [0.98, 10.78, 41.13], [0.97, 8.65, 40.34], [2.92, 9.72, 39.5], [0.97, 8.71, 37.9], [2.92, 9.78, 37.07], [0.97, 10.85, 36.25], [2.94, 9.83, 34.62], [1.0, 10.9, 33.8], [1.03, 8.77, 32.96], [1.01, 10.97, 31.32], [1.07, 8.82, 30.53], [2.95, 9.89, 29.66], [2.92, 1.16, 41.13], [2.92, 11.86, 40.34], [0.98, 0.1, 39.5], [2.92, 11.92, 37.9], [0.97, 0.16, 37.07], [2.92, 1.23, 36.25], [0.98, 0.22, 34.62], [2.89, 1.29, 33.8], [2.94, 11.98, 32.97], [2.82, 1.33, 31.33], [2.91, 12.03, 30.53], [0.87, 0.3, 29.61], [0.98, 4.37, 41.13], [0.97, 2.24, 40.34], [2.92, 3.31, 39.5], [0.97, 2.3, 37.9], [2.92, 3.37, 37.07], [0.97, 4.44, 36.25], [2.89, 3.42, 34.62], [0.95, 4.49, 33.8], [0.92, 2.36, 32.96], [0.94, 4.56, 31.32], [0.88, 2.4, 30.53], [2.88, 3.48, 29.66], [2.92, 7.58, 41.13], [2.92, 5.44, 40.34], [0.98, 6.52, 39.5], [2.92, 5.5, 37.9], [0.97, 6.57, 37.07], [2.92, 7.64, 36.25], [0.97, 6.63, 34.62], [2.94, 7.7, 33.8], [2.9, 5.56, 32.97], [3.01, 7.75, 31.33], [2.93, 5.62, 30.53], [1.08, 6.71, 29.61]], "largest_force_eV_per_A": 0.041}, "notes_on_the_results": {"warnings": ["The Fermi level has reached r²SCAN's own conduction band, whose carriers hold it back, so the barriers are less sure. The edges are read just behind the relaxed atoms.", "The comparison with measurements had no search of the whole zone, and took every spin–orbit shift from r²SCAN, so it doesn't test how the edges of Bi₂O₂Se are found here."], "why_null": "Values of electron_barrier_eV, hole_barrier_eV and interface_dipole_eV that aren't known to be sound are left out."}, "run_times": ["structure search with the learned potential PET-MAD and D3 (108 atoms): 179 s on 16 vCPUs (AMD EPYC).", "r²SCAN+rVV10 potentials and edges of a bulk crystal in our DFT code (5 atoms): 5 s on 16 vCPUs (AMD EPYC).", "HSE06 band edges of a bulk crystal in our DFT code (5 atoms): 6 s on 16 vCPUs (AMD EPYC).", "r²SCAN+rVV10 relaxation of a slab in our DFT code, 3 runs (48 to 108 atoms): 69 to 550 s each on 16 vCPUs (AMD EPYC, Intel Xeon).", "r²SCAN+rVV10 single point of a slab in our DFT code (108 atoms): 323 s on 60 vCPUs (AMD EPYC).", "r²SCAN+rVV10 single point of a slab in our DFT code, 2 runs (48 to 60 atoms): 112 to 259 s each on 16 vCPUs (Intel Xeon).", "HSE06 band edges of Bi₂O₂Se, at listed points and over the zone, in our DFT code (5 atoms): 14 s on 16 vCPUs (AMD EPYC).", "HSE06 band edges of Bi₂O₂Se over the zone, without and with spin–orbit coupling, each started from r²SCAN, in our DFT code (5 atoms): 34 s on 16 vCPUs (Intel Xeon)."]}